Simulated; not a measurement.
{"formula": "Ta4Nb7", "space_group": "P-1", "property": "orbital make-up of the electronic states", "method": {"name": "r²SCAN, with Löwdin's projections of the states", "program": "our DFT code", "known_error": "In our tests on 61 crystals, our DFT code and VASP agreed within 0.05 eV on a centre and 1 point on a share nine times in ten, but another choice of orbitals often changes a share by 10 to 60% of itself, and typically moves a centre by 0.1 eV, or by 0.3 for an early metal's d and 0.7 for a metal's p."}, "notes": ["Our DFT code projects the states on free atoms' orbitals, made orthogonal by Löwdin's method, and our own script averages over energy, so counts and shares are approximate.", "A shell's centre is the mean energy of the middle 80% of its filled states, over all its element's atoms, and its marks are the means around their 10% and 90% points. Its count includes its share of the bonds, so a formally empty shell has one too.", "Energies are from the Fermi level, and states are counted down to −17 eV. A shell may have gaps between its marks, so its centre is a mean and needn't be a level. Weight in a distant band can pull a mark far out, and the centre too.", "Densities of states are of both spins, and are converged to about 5%, except beside narrow peaks and in dips. Those at the Fermi level are averaged over about 0.1 eV, so beside a steep edge they take in its tail.", "The rest of the states lies in shells that aren't named, such as most elements' outer s, or in no orbital, as between the atoms. Most metals' empty p shells aren't projected on, so their neighbours' counts and shares take in part of that weight.", "These states are calculated without spin–orbit coupling, which would split Ta 5d."], "values": {"filled_shells": {"Ta 5d": {"electrons_per_atom": 3.9, "centre_eV": -1.69, "lower_mark_eV": -3.4, "upper_mark_eV": -0.3}, "Nb 4d": {"electrons_per_atom": 4.3, "centre_eV": -1.66, "lower_mark_eV": -3.4, "upper_mark_eV": -0.3}}, "states_at_the_fermi_level_per_eV_per_atom": 1.33, "mean_states_per_eV_per_atom_in_ranges_from_the_fermi_level": {"−1.5 to 0 eV": 1.53, "−0.3 to 0 eV": 1.66, "0 to 0.3 eV": 1.12, "0 to 1.5 eV": 0.63}, "shares_at_the_fermi_level_percent": {"Nb 4d": 54, "Ta 5d": 32, "the rest": 15}, "states_at_the_fermi_level_per_eV_per_atom_of_its_element": {"Ta 5d": 1.16, "Nb 4d": 1.12}}, "structure": {"cell": {"a": 2.87, "b": 7.194, "c": 9.759, "alpha": 92.16, "beta": 95.65, "gamma": 97.67}, "sites": [["Ta", "2i", 0.0994, 0.8193, 0.4547], ["Ta", "2i", 0.1881, 0.6358, 0.9094], ["Nb", "1a", 0, 0, 0], ["Nb", "2i", 0.2899, 0.4549, 0.3634], ["Nb", "2i", 0.3691, 0.273, 0.8179], ["Nb", "2i", 0.4487, 0.0916, 0.2728]], "relaxed_in": "r²SCAN", "starting_structure": "a guess, made by putting other elements into another crystal's structure, and relaxing or resizing it with learned potentials"}, "ground_state": {"method": "r²SCAN", "program": "our DFT code", "energy_above_hull_meV_per_atom": 4, "magnetic_order": "none"}, "notes_on_the_results": {"notes": ["Within 1.5 eV of the Fermi level the density of states, per eV and atom and averaged over about 0.1 eV, is highest (2.15) at −1.45 eV. It stays above half of that from −1.73 to +0.18 eV, which reaches beyond those 1.5 eV. Within 1.5 eV of the Fermi level it is lowest (0.38) at the upper end of that range."]}, "run_times": {"this_property": ["Our DFT code, r²SCAN single point with density of states (11 atoms, 260 k-points, 1,449-point k-mesh for the density of states): 62 s on 16 vCPUs (AMD EPYC)."]}}